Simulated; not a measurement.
{"series": "Adsorption of the compounds MCl4 on bare β-Si₃N₄(10-10)", "what_changes": "the central atom M", "about": "These values are gathered from the members' own records, and the series may have further members that aren't given here. A pair of members is compared in the methods that have both. The methods disagree on it if two put it in opposite orders, each by more than any stated margin, and it's otherwise too close to tell if one is within that margin. Signs are counted likewise. A percentage is null where the mean size is within the margin. Agreement between methods doesn't show that they're right.", "quantities": [{"quantity": "adsorption energy, in eV", "methods_and_checks": ["Plane-wave PAW DFT, with one adsorbate in a periodic slab's cell. A learned potential proposed the poses, r²SCAN+rVV10 relaxed the best, and the other functionals took its lowest structure, which they relaxed again on metals and left as it was elsewhere, so another form may be lower in them. Each value is for the lowest structure found in which the adsorbate stays whole, counted from the clean slab and the free adsorbate, and is negative for binding. A member that reacted in every start, or in effect in its lowest structure, is missing. Reactions weren't searched for and no barrier was calculated, so a member with no remark on a lower product may be only metastable too. Members can also differ in their cell, as each one's coverage shows, and unlike surfaces in their slab's thickness and in how fully they're ended."], "members": [{"member": "SiCl4", "note": "0.8 per nm²; Cl bonded to the surface's Si at 2.39 Å; the search also met a lower product of a reaction, at -6.64 eV in r²SCAN+rVV10; its class is unchecked against measurements", "r²SCAN+rVV10": -0.8, "rev-vdW-DF2": -0.75, "RPBE-D3": -0.73, "HSE06-D3": -1.0, "ωB97M-V": -0.87}, {"member": "HfCl4", "note": "0.8 per nm²; Hf bonded to the surface's N at 2.33 Å, with 2 Hf–Cl bonds much stretched; the search also met a lower product of a reaction, at -6.36 eV in r²SCAN+rVV10; its class is unchecked against measurements; its own record has a doubt", "r²SCAN+rVV10": -1.94, "rev-vdW-DF2": -1.83, "RPBE-D3": -1.79, "HSE06-D3": -2.33, "ωB97M-V": -2.08}], "agreement": {"margin": 0.05, "all methods": {"on_each_member's_sign": {"agree": 2, "disagree": 0}, "on_each_pair's_order": {"agree": 1, "disagree": 0}}, "rev-vdW-DF2 against r²SCAN+rVV10": {"on_each_member's_sign": {"agree": 2, "disagree": 0}, "on_each_pair's_order": {"agree": 1, "disagree": 0}, "mean_difference": 0.08, "mean_absolute_difference_as_percent_of_the_mean_size": 5.8, "mean_absolute_difference_in_changes_between_members_as_percent_of_their_mean_size": 5.3}, "RPBE-D3 against r²SCAN+rVV10": {"on_each_member's_sign": {"agree": 2, "disagree": 0}, "on_each_pair's_order": {"agree": 1, "disagree": 0}, "mean_difference": 0.11, "mean_absolute_difference_as_percent_of_the_mean_size": 8.0, "mean_absolute_difference_in_changes_between_members_as_percent_of_their_mean_size": 7.0}, "HSE06-D3 against r²SCAN+rVV10": {"on_each_member's_sign": {"agree": 2, "disagree": 0}, "on_each_pair's_order": {"agree": 1, "disagree": 0}, "mean_difference": -0.295, "mean_absolute_difference_as_percent_of_the_mean_size": 21.5, "mean_absolute_difference_in_changes_between_members_as_percent_of_their_mean_size": 16.7}, "ωB97M-V against r²SCAN+rVV10": {"on_each_member's_sign": {"agree": 2, "disagree": 0}, "on_each_pair's_order": {"agree": 1, "disagree": 0}, "mean_difference": -0.105, "mean_absolute_difference_as_percent_of_the_mean_size": 7.7, "mean_absolute_difference_in_changes_between_members_as_percent_of_their_mean_size": 6.1}}}]}